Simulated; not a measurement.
{"what": "One Ar atom of 50 eV hits Ge(100)-(2×1), with one Cl on each dimer atom, along the normal, as an ion from a plasma would", "aimed_at": "a point 0.1 Å from the middle of the widest gap between the top atoms", "series": "Other records change one of the energy, the projectile, the angle, the aim and the surface.", "method": "Born–Oppenheimer dynamics on r²SCAN forces from plane-wave PAW DFT in VASP, at a cutoff of 400 eV, with the PAW files Ge_d, H_GW, Cl_h and Ar_GW, the Γ point, Gaussian smearing of 0.08 eV and no dipole correction. Our script moved the atoms by velocity Verlet, with a varying time step. The slab was relaxed in r²SCAN, to forces of 0.04 eV/Å, and starts at rest, with no thermal or zero-point motion. The Ar arrives as a neutral atom with 50 eV far from the surface, and stands for an ion that has been neutralised on its way in. The atoms at the slab's back are on weak springs, with friction and a mass of at least 16 daltons, so that they take up the shock as a deep solid would. Atoms over 6.4 Å to the side of the first contact have a weaker friction, which takes up what would have spread sideways, unless the projectile has touched them or they're off their sites. Spin-polarised states are tried as atoms come loose. They're also tried every 70 steps while a bond is broken. From 186 fs on, up to 32 more trials come every four steps while a recoil of B, C, N, O, S, Se, Mo or W that has been torn from its bonds has no moment, or has come back with a high spin (when a lower one is tried), and up to 20 of them every ten steps while a bond is broken and there's no spin. A torn recoil counts as loose. If a trial's state is lower, and the atom or group that gains the moment is loose, that gets the difference back as motion, having been pulled back by too high a state. Otherwise the difference is lost. Whatever comes clear of the slab is taken out of the cell, and its energy is corrected for the rest of its way by calculating it and the slab apart. The run ends 60 fs after the last atom had 1 eV or was on its way out, or at a limit of time or steps. It goes on for up to 510 fs after the hardest collision while a halogen, or a projectile heavier than He, is driven in and most of the energy is potential, since it may then rebound. If a bond has changed, an atom other than H is over 2 Å from its place, or the slab has gained or lost an atom, it's then relaxed with its back held, which is a sudden quench.", "surface": "The slab was cut from the bulk crystal, with 7 atomic layers and an H-capped back. The lowest 2 layers and their H are held. For this impact it was repeated sideways, to 2 times the area and thickened by 2.8 Å of its crystal. The cell is Ge₁₄₄Cl₁₆H₃₂, over 256 Å², and 14.1 Å thick. Here only 64 atoms count as its back, and the rest are free.", "known_errors": "This is one trajectory, and no yield or mean. The first collision changes smoothly with the aim and the energy, but what leaves and what damage stays can change wholly with a shift of a few tenths of an Å, as a real surface's vibrations would bring. The surface is undamaged, where one under a plasma is soon disordered. The electrons stay in their ground state, so an ion's neutralisation energy and any heating of the electrons are left out. Along the part of its path that lies no more than 1 Å outside the slab, Lindhard and Scharff's formula puts the projectile's loss to them at 3.8 eV (8% of its energy), which is only a rough guide for so slow an atom. The usual cells' sizes and frictions were tested with the learned potential NEP89 and a ZBL repulsion, on 780 impacts of Ar at 25 to 75 eV on 13 surfaces, against cells of about 800 to 1,500 atoms, which for the amorphous ones were wider but no deeper. The projectile's fate was the same in 97%, and the energy that it kept differed by a mean 0.4% of the impact's. Where either cell lost an atom off its top, both lost as many in about 70%. The counts of broken bonds differed by 28% of their mean. This sort of impact hasn't been checked against measurements.", "depths": "Depths count down from the host's top, which is the highest atom of its own elements in the slab at rest, outside any loose molecule, and are negative above that. Bonds are judged by distance.", "first_atoms_near_the_line_of_flight_in_r²SCAN": [{"atom": "Ge", "depth_Å": 2.56, "off_the_line_by_Å": 0.09, "bonded_to": "4 Ge", "its_shortest_bond_Å": 2.46}, {"atom": "Ge", "depth_Å": 4.01, "off_the_line_by_Å": 1.91, "bonded_to": "4 Ge", "its_shortest_bond_Å": 2.47}, {"atom": "Ge", "depth_Å": 6.92, "off_the_line_by_Å": 1.94, "bonded_to": "4 Ge", "its_shortest_bond_Å": 2.44}, {"atom": "Ge", "depth_Å": 8.34, "off_the_line_by_Å": 0.1, "bonded_to": "4 Ge", "its_shortest_bond_Å": 2.44}], "outcome_in_r²SCAN": "The Ar is reflected, and keeps 4.12 eV (8.2% of its energy). Knocked out through the back: Ge. The impact reaches the slab's back, so the slab wasn't relaxed.", "the_trajectory_in_r²SCAN": {"fs": 366, "steps": 197, "the_projectile's_greatest_depth_Å": 1.41, "its_closest_approaches_Å": {"Cl": 2.76, "Ge": 1.34}, "falls_to_a_lower_electronic_state": ["0.05 eV at 73 fs"], "what_came_clear": [{"what": "Ge", "through": "the back", "clear_after_fs": 167, "from_depths_Å": [8.3], "kinetic_energy_far_away_eV": 25.43, "degrees_from_the_normal": 1, "cost_of_the_rest_of_its_way_when_taken_out_eV": 0.12}, {"what": "Ar", "through": "the top", "clear_after_fs": 183, "kinetic_energy_far_away_eV": 4.12, "degrees_from_the_normal": 5, "turned_by_degrees": 175, "cost_of_the_rest_of_its_way_when_taken_out_eV": 0.03}], "greatest_kinetic_energy_of_one_of_the_slab's_atoms_eV": {"Ge": {"in_the_trajectory": 35.53, "from_a_head-on_collision_of_two_free_atoms": 45.79}, "Cl": {"in_the_trajectory": 0.23, "from_a_head-on_collision_of_two_free_atoms": 49.82}}, "where_the_energy_is_at_the_end_eV": {"the_motion_of_all_that_left": 29.55, "the_motion_of_all_that_stayed": 4.64, "potential_energy": 11.66, "taken_up_by_friction": 4.21, "lost_in_changes_of_electronic_state": 0.17, "lost_by_the_total's_error": -0.23}, "some_steps": {"columns": ["fs", "the projectile's depth, Å", "its kinetic energy, eV", "its nearest atom, Å", "the slab's kinetic energy, eV", "the potential energy, eV"], "rows": [[0.8, -4.5, 50.03, "Cl 3.70", 0.0, -0.03], [5.0, -3.85, 49.96, "Cl 3.30", 0.0, 0.05], [9.2, -3.2, 49.64, "Cl 2.99", 0.0, 0.37], [13.4, -2.55, 49.11, "Cl 2.81", 0.01, 0.89], [17.6, -1.9, 48.9, "Cl 2.77", 0.04, 1.09], [21.9, -1.25, 49.18, "Cl 2.89", 0.07, 0.77], [26.1, -0.6, 48.92, "Ge 2.78", 0.1, 1.0], [30.3, 0.05, 46.41, "Ge 2.40", 0.11, 3.49], [41.2, 1.37, 3.95, "Ge 1.34", 12.05, 34.37], [88.9, -0.47, 4.39, "Cl 3.18", 19.66, 26.14], [131.0, -2.33, 3.87, "Cl 2.93", 29.78, 15.53], [174.7, -4.26, 4.15, "Cl 3.89", 3.62, 15.26], [216.4, null, null, null, 5.28, 13.05], [342.4, null, null, null, 4.29, 12.33]]}}, "the_hardest_collision": {"about": "The step with the greatest force on the projectile, before anything had left. Its potential energy counts from the slab at rest and the projectile far away, and is a single point in each method on r²SCAN's structures. ", "fs": 41.2, "depth_Å": 1.37, "nearest_atom": "Ge", "distance_Å": 1.34, "r²SCAN_force_eV_per_Å": 109.2, "the_projectile's_kinetic_energy_eV": 3.95, "potential_energy_eV": {"r²SCAN": 34.37, "r²SCAN+rVV10": 34.14, "PBEsol": 33.0, "RPBE": 34.93}, "the_methods'_spread": "1.93 eV, which is 4% of the impact's energy"}, "starting_structure": {"about": "36 atoms at and beneath the first contact, relaxed in r²SCAN. All places are in Cartesian Å, with x and y from the aim, and z from the host's top. The line of flight crosses x = y = 0 at z = 0.00.", "cell": [[11.313, 11.313, 0.0], [-11.313, 11.313, 0.0], [0.0, 0.0, 28.1]], "r²SCAN_gap_on_these_k-points_eV": 1.06, "atoms": ["Cl -0.05 2.75 2.03", "Cl 2.79 -0.08 2.03", "Cl -2.88 -0.08 2.03", "Cl -0.04 -2.91 2.03", "Ge -0.56 3.27 0.00", "Ge 3.30 -0.60 0.00", "Ge -3.39 0.44 0.00", "Ge 0.47 -3.43 0.00", "Ge -2.35 5.05 0.00", "Ge 5.09 -2.39 0.00", "Ge -5.18 2.23 0.00", "Ge 2.26 -5.22 0.00", "Ge -1.52 1.40 -1.25", "Ge 1.43 -1.55 -1.25", "Ge 1.30 4.23 -1.25", "Ge 4.26 1.27 -1.25", "Ge -4.35 -1.43 -1.25", "Ge -1.40 -4.38 -1.25", "Ge -4.23 4.10 -1.25", "Ge 4.13 -4.26 -1.25", "Ge -0.05 -0.08 -2.56", "Ge 2.78 2.75 -2.56", "Ge -2.88 -2.91 -2.56", "Ge -2.88 2.75 -2.80", "Ge 2.78 -2.91 -2.79", "Ge -0.05 5.58 -2.79", "Ge 1.37 1.34 -4.01", "Ge -1.46 -1.49 -4.01", "Ge -1.46 4.16 -4.17", "Ge 4.20 -1.50 -4.17", "Ge -4.29 1.33 -4.17", "Ge 1.37 -4.32 -4.17", "Ge 2.76 -0.06 -5.50", "Ge -0.06 -2.89 -5.50", "Ge -0.02 2.72 -5.51", "Ge -2.85 -0.10 -5.51"]}, "run_times": ["r²SCAN relaxation in VASP (192 atoms): 2,126 s on 32 vCPUs (Intel Xeon).", "single points of a free atom or molecule in VASP, in several spin states (r²SCAN), 2 runs (1 atoms): 32 to 35 s each on 16 vCPUs (AMD EPYC).", "a leg of a r²SCAN trajectory in VASP, 9 runs (193 atoms): 7,325 to 28,798 s each on 32 vCPUs (AMD EPYC, Intel Xeon).", "single points in VASP (r²SCAN, r²SCAN+rVV10, PBEsol, RPBE), 2 runs (192 to 193 atoms): 1,191 to 1,425 s each on 32 vCPUs (AMD EPYC, Intel Xeon).", "single points of a free atom or molecule in VASP, in several spin states (r²SCAN, r²SCAN+rVV10, PBEsol, RPBE) (1 atoms): 54 s on 16 vCPUs (AMD EPYC).", "r²SCAN single point in VASP, with Bader's charges by critic2 (192 atoms): 836 s on 32 vCPUs (AMD EPYC)."]}